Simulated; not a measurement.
{"property": "wetting of a surface by a metal: the energies of its first pseudomorphic layers", "metal": "Mo", "substrate": "Nb(110)", "series": ["Whole layers on Nb(110), by the metal", "Whole layers of Mo, by the substrate"], "slab": "The slab was cut from the bulk crystal, and its lowest 2 atoms are held. Its cell has 8 atoms.", "method": "Plane-wave PAW DFT, with a dipole correction, a 17×15 k-mesh and 0.15 eV of Gaussian smearing, from which the energies are extrapolated to none. r²SCAN+rVV10 (cutoff 450 eV) chose the structures. PBEsol (420 eV), rev-vdW-DF2 (420 eV) and RPBE (420 eV) relaxed those again wherever they give a value, with no wider search. Each of these has its own lattice constant. In the DFT code each final energy had a search for lower electronic states with collinear spins, which doesn't try every magnetic order. There is no spin–orbit, zero-point or thermal term, and no vibrations were calculated. The free atom is in each method's lowest state, which needn't be the real atom's.", "search": "Each layer has one atom in the face's smallest cell. It was relaxed from each deep hollow of the best stack so far. Each method then relaxed the best again from a shifted start with no symmetry, while the other places may be saddles. The buried layer began as the first, with its atom and the substrate's top one swapped. The face's smallest cell allows nothing with a longer period, such as a slightly denser or looser layer, a dislocation, a ripple, or an alloy or antiferromagnetic order within a layer, any of which could lie lower. The clean face is unreconstructed too, which favours wetting where the real one reconstructs.", "definitions": "A layer's energy is the best stack's with it less the best without it, for each atom, over the unstrained bulk metal. If the first is negative, a whole layer is lower than large islands on this bare surface, so the metal wets it in equilibrium. If it's positive, this pseudomorphic layer alone doesn't wet.", "known_errors": "This method missed our own mark against measurements. In r²SCAN+rVV10 the first layer's sign gave the observed growth in 29 of 35 pairs, and wrongly said 'wets' in 1 and 'does not wet' in 5, while guessing that metals alone are wetted gets 29. Most of the latter misses are cobalt's. Real growth needn't be in equilibrium, and no nitride or carbide was among those pairs. On twelve of their own faces, metals' layers, which should be zero, were within 0.04 eV of it (about 1% of their cohesive energies). The smallest cell can hold a layer that isn't stable. Growing a stack layer by layer can miss a lower one. ", "layers'_energies_over_the_bulk_metal_eV": {"layer 1": {"r²SCAN+rVV10": 0.32, "PBEsol": 0.3, "rev-vdW-DF2": 0.27, "RPBE": 0.25}, "layer 2": {"r²SCAN+rVV10": 0.05, "PBEsol": 0.05, "rev-vdW-DF2": 0.05, "RPBE": 0.05}, "layer 3": {"r²SCAN+rVV10": 0.1, "PBEsol": 0.08, "rev-vdW-DF2": 0.08, "RPBE": 0.09}}, "agreement_on_the_sign": {"layer 1": "all 4 methods agree", "layer 2": "all 4 methods agree", "layer 3": "all 4 methods agree"}, "first_layer's_change_of_the_surface_energy_J_per_m2": {"r²SCAN+rVV10": 0.67, "PBEsol": 0.63, "rev-vdW-DF2": 0.57, "RPBE": 0.5}, "first_layer's_binding_against_free_atoms_eV": {"r²SCAN+rVV10": 5.66, "PBEsol": 6.82, "rev-vdW-DF2": 6.49, "RPBE": 5.41}, "first_layer_buried_under_the_substrate's_top_layer_over_lying_on_it_eV": {"r²SCAN+rVV10": -0.38, "PBEsol": -0.36, "rev-vdW-DF2": -0.33, "RPBE": -0.3}, "free_atom's_unpaired_electrons": {"r²SCAN+rVV10": 6.0, "PBEsol": 6.0, "rev-vdW-DF2": 6.0, "RPBE": 6.0}, "bulk_metal_cohesive_energy_eV": {"r²SCAN+rVV10": 5.99, "PBEsol": 7.12, "rev-vdW-DF2": 6.76, "RPBE": 5.65}, "in_r²SCAN+rVV10": {"surface_cell_ang": [[2.852, 0.0], [1.902, 2.689]], "bulk_metal": "bcc, with a = 3.143 Å", "principal_strains_of_the_layers_percent": {"against its own bcc (110)": [4.8, 4.8]}, "clean_slab": {"work_function_eV": 4.68}, "with 1 layer": {"neighbours_beneath_from_the_first_layer_up": ["2 Nb at 2.63 Å, and straight above Nb at a depth of 4.43 Å"], "bader_charges_from_the_first_layer_up_e": [-0.3], "Hirshfeld_moments_from_the_first_layer_up_muB": [0.0], "top_layer's_d_band_centre_within_-10_to_8_eV_of_the_Fermi_level_eV": 0.21, "work_function_eV": 4.55, "atoms_ang": ["Nb 0.000 0.000 2.000", "Nb 0.951 1.345 4.329", "Nb -0.002 0.003 6.653", "Nb 0.945 1.352 8.975", "Nb -0.010 0.011 11.309", "Nb 0.937 1.359 13.642", "Nb -0.017 0.016 15.936", "Nb 0.931 1.362 18.313", "Mo 1.881 2.707 20.362"]}, "with 2 layers": {"neighbours_beneath_from_the_first_layer_up": ["2 Nb at 2.78 Å and 2 Nb at 3.23 Å, and straight above Nb at a depth of 4.57 Å", "2 Mo at 2.58 Å, and straight above Nb at a depth of 4.22 Å"], "bader_charges_from_the_first_layer_up_e": [-0.13, -0.07], "Hirshfeld_moments_from_the_first_layer_up_muB": [0.0, 0.0], "top_layer's_d_band_centre_within_-10_to_8_eV_of_the_Fermi_level_eV": -0.03, "work_function_eV": 4.53, "atoms_ang": ["Nb 0.000 0.000 2.000", "Nb 0.951 1.345 4.329", "Nb 0.000 0.000 6.650", "Nb 0.948 1.343 8.983", "Nb -0.006 -0.004 11.304", "Nb 0.942 1.337 13.645", "Nb -0.011 -0.010 15.965", "Nb 0.938 1.333 18.292", "Mo 1.888 2.677 20.534", "Mo 2.838 4.021 22.515"]}, "with 3 layers": {"neighbours_beneath_from_the_first_layer_up": ["2 Nb at 2.75 Å and 2 Nb at 3.21 Å, and straight above Nb at a depth of 4.55 Å", "2 Mo at 2.70 Å, and straight above Nb at a depth of 4.34 Å", "2 Mo at 2.59 Å, and straight above Mo at a depth of 4.14 Å"], "bader_charges_from_the_first_layer_up_e": [-0.21, 0.06, -0.07], "Hirshfeld_moments_from_the_first_layer_up_muB": [0.0, 0.0, 0.0], "top_layer's_d_band_centre_within_-10_to_8_eV_of_the_Fermi_level_eV": -0.11, "work_function_eV": 4.5, "atoms_ang": ["Nb 0.000 0.000 2.000", "Nb 0.951 1.345 4.329", "Nb 0.001 0.001 6.651", "Nb 0.954 1.347 8.980", "Nb 0.006 0.004 11.304", "Nb 0.959 1.351 13.637", "Nb 0.010 0.008 15.951", "Nb 0.962 1.353 18.300", "Mo 1.913 2.698 20.504", "Mo 2.864 4.043 22.639", "Mo 3.815 5.388 24.643"]}, "with the buried layer": {"top_atoms_ang": ["Nb 0.945 1.347 13.631", "Nb -0.006 0.002 15.952", "Mo 0.944 1.347 18.160", "Nb 1.894 2.692 20.264"]}}, "run_times": ["r²SCAN+rVV10 relaxation of a bulk metal in the DFT code, 2 runs (1 atoms): 9 to 10 s each on 8 vCPUs (AMD EPYC).", "r²SCAN+rVV10 relaxation of a clean slab (8 atoms): 112 s on 16 vCPUs (AMD EPYC).", "r²SCAN+rVV10 relaxation of whole layers, with the search for lower states, in the DFT code, 8 runs (9 to 11 atoms): 231 to 311 s each on 8 vCPUs (AMD EPYC).", "r²SCAN+rVV10 relaxation of whole layers from a shifted start, with no symmetry, in the DFT code, 4 runs (9 to 11 atoms): 53 to 133 s each on 8 vCPUs (AMD EPYC).", "PBEsol relaxation of a bulk metal in the DFT code, 2 runs (1 atoms): 7 to 8 s each on 8 vCPUs (AMD EPYC).", "PBEsol relaxation of a clean slab (8 atoms): 14 s on 16 vCPUs (AMD EPYC).", "PBEsol relaxation of whole layers, with the search for lower states, in the DFT code, 4 runs (9 to 11 atoms): 80 to 147 s each on 8 vCPUs (AMD EPYC).", "PBEsol relaxation of whole layers from a shifted start, with no symmetry, in the DFT code, 4 runs (9 to 11 atoms): 38 to 64 s each on 8 vCPUs (AMD EPYC).", "rev-vdW-DF2 relaxation of a bulk metal in the DFT code, 2 runs (1 atoms): 7 to 9 s each on 8 vCPUs (AMD EPYC).", "rev-vdW-DF2 relaxation of a clean slab (8 atoms): 19 s on 16 vCPUs (AMD EPYC).", "rev-vdW-DF2 relaxation of whole layers, with the search for lower states, in the DFT code, 4 runs (9 to 11 atoms): 81 to 115 s each on 8 vCPUs (AMD EPYC).", "rev-vdW-DF2 relaxation of whole layers from a shifted start, with no symmetry, in the DFT code, 4 runs (9 to 11 atoms): 35 to 76 s each on 8 vCPUs (AMD EPYC).", "RPBE relaxation of a bulk metal in the DFT code, 2 runs (1 atoms): 7 to 8 s each on 8 vCPUs (AMD EPYC).", "RPBE relaxation of a clean slab (8 atoms): 16 s on 16 vCPUs (AMD EPYC).", "RPBE relaxation of whole layers, with the search for lower states, in the DFT code, 4 runs (9 to 11 atoms): 86 to 161 s each on 8 vCPUs (AMD EPYC).", "RPBE relaxation of whole layers from a shifted start, with no symmetry, in the DFT code, 4 runs (9 to 11 atoms): 42 to 87 s each on 8 vCPUs (AMD EPYC).", "r²SCAN+rVV10 single point of a clean slab, with the search for lower states, in the DFT code (8 atoms): 85 s on 16 vCPUs (AMD EPYC).", "r²SCAN+rVV10 states of a free atom in the DFT code (1 atoms): 25 s on 8 vCPUs (AMD EPYC).", "PBEsol single point of a clean slab, with the search for lower states, in the DFT code (8 atoms): 44 s on 16 vCPUs (AMD EPYC).", "PBEsol states of a free atom in the DFT code (1 atoms): 10 s on 8 vCPUs (AMD EPYC).", "rev-vdW-DF2 single point of a clean slab, with the search for lower states, in the DFT code (8 atoms): 45 s on 16 vCPUs (AMD EPYC).", "rev-vdW-DF2 states of a free atom in the DFT code (1 atoms): 18 s on 8 vCPUs (AMD EPYC).", "RPBE single point of a clean slab, with the search for lower states, in the DFT code (8 atoms): 42 s on 16 vCPUs (AMD EPYC).", "RPBE states of a free atom in the DFT code (1 atoms): 9 s on 8 vCPUs (AMD EPYC)."]}